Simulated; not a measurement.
{"series": "Adsorption of the methylchlorosilanes on Ru(0001), with a full layer of H in fcc hollows, beyond DFT", "what_changes": "the number of Cl", "about": "These values are gathered from the members' own records, and the series may have further members that aren't given here. A pair of members is compared in the methods that have both. The methods disagree on it if two put it in opposite orders, each by more than any stated margin, and it's otherwise too close to tell if one is within that margin. Signs are counted likewise. A percentage is null where the mean size is within the margin. Agreement between methods doesn't show that they're right.", "quantities": [{"quantity": "adsorption energy, in eV", "methods_and_checks": ["Plane-wave PAW DFT, with one adsorbate in a periodic slab's cell. A learned potential proposed the poses, r²SCAN+rVV10 relaxed the best, and the other functionals took its lowest structure, which they relaxed again on metals and left as it was elsewhere, so another form may be lower in them. Each value is for the lowest structure found in which the adsorbate stays whole, counted from the clean slab and the free adsorbate, and is negative for binding. A member that reacted in every start, or in effect in its lowest structure, is missing. Reactions weren't searched for and no barrier was calculated, so a member with no remark on a lower product may be only metastable too. Members can also differ in their cell, as each one's coverage shows, and unlike surfaces in their slab's thickness and in how fully they're ended. The methods beyond DFT are single points on r²SCAN+rVV10's structures. The RPA takes the whole slab and PBEsol's orbitals, and rSE adds renormalised single excitations. A CCSD(T)-corrected value is RPA+rSE's on the slab, or failing that r²SCAN+rVV10's, plus CCSD(T)'s difference from it on a capped cluster."], "members": [{"member": "SiMe3Cl", "note": "1.0 per nm²; no bond to the surface; in r²SCAN+rVV10 its class is unchecked against measurements; in RPA its class is unchecked against measurements", "RPA": -0.31, "r²SCAN+rVV10": -0.43, "rev-vdW-DF2": -0.37, "vdW-DF2": -0.37}, {"member": "SiCl4", "note": "1.0 per nm²; no bond to the surface; in r²SCAN+rVV10 its class is unchecked against measurements; in RPA its class is unchecked against measurements", "RPA": -0.35, "r²SCAN+rVV10": -0.44, "rev-vdW-DF2": -0.37, "vdW-DF2": -0.37}], "agreement": {"margin": 0.05, "all methods": {"on_each_member's_sign": {"agree": 2, "disagree": 0}, "on_each_pair's_order": {"agree": 0, "disagree": 0, "too_close_to_tell": 1}}, "r²SCAN+rVV10 against RPA": {"on_each_member's_sign": {"agree": 2, "disagree": 0}, "on_each_pair's_order": {"agree": 0, "disagree": 0, "too_close_to_tell": 1}, "mean_difference": -0.105, "mean_absolute_difference_as_percent_of_the_mean_size": 31.8, "mean_absolute_difference_in_changes_between_members_as_percent_of_their_mean_size": null}, "rev-vdW-DF2 against RPA": {"on_each_member's_sign": {"agree": 2, "disagree": 0}, "on_each_pair's_order": {"agree": 0, "disagree": 0, "too_close_to_tell": 1}, "mean_difference": -0.04, "mean_absolute_difference_as_percent_of_the_mean_size": 12.1, "mean_absolute_difference_in_changes_between_members_as_percent_of_their_mean_size": null}, "vdW-DF2 against RPA": {"on_each_member's_sign": {"agree": 2, "disagree": 0}, "on_each_pair's_order": {"agree": 0, "disagree": 0, "too_close_to_tell": 1}, "mean_difference": -0.04, "mean_absolute_difference_as_percent_of_the_mean_size": 12.1, "mean_absolute_difference_in_changes_between_members_as_percent_of_their_mean_size": null}}}]}